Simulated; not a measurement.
{"series": "Wet etching by HF with H₃O⁺, with 3 further water molecules: Si–SiH₃, with H or SiH₃ on the centre", "what_changes": "the number of SiH₃ groups on the centre", "about": "These values are gathered from the members' own records, and the series may have further members that aren't given here. A pair of members is compared in the methods that have both. The methods disagree on it if two put it in opposite orders, each by more than any stated margin, and it's otherwise too close to tell if one is within that margin. Signs are counted likewise. A percentage is null where the mean size is within the margin. Agreement between methods doesn't show that they're right.", "quantities": [{"quantity": "the free-energy barrier at 25 °C, in kJ/mol, as the largest rise from the separate reactants, their complex or an intermediate", "methods_and_checks": ["Each cluster is a free molecule, whose name gives the bond that breaks after a dash, or as atoms 1 and 2 of its SMILES, and one step's rate isn't a film's etch rate. The functionals' values are def2-TZVPD single points by PySCF 2.15.1, in SMD water unless another continuum is named, on B3LYP-D4's structures, which a learned potential proposed, and with B3LYP-D4's vibrations. Any CCSD(T) is Psi4 1.11's DLPNO, with MP2's correction to the basis limit and ωB97M-V's solvation. The separate reactants are the cluster alone, and the etchant with its waters, each at 1 mol/L but for water, which is pure. Every method's barrier is along the path whose top is the lowest found by ωB97M-V, though it may start from a minimum beside that path, and every method's highest free energy is on that same path, which needn't be the lowest by the other methods. These calculations missed their check against measurements. ωB97M-V's barriers are 13 kJ/mol (17%) off on average for molecules in water, and order 49 of 53 clearly different pairs rightly, but its differences are about as far off as the measured ones are large. Against films' etch rates it's 27 kJ/mol (30%) off for Si, Ge and their compounds, and 44 (54%) too low for metals' oxides. It orders only 24 of 35 clear pairs of films rightly, and wrongly makes nitride faster than silica in dilute HF, and Ge slower than Si in H₂O₂.", "The etchant's parts start together, and the cost of bringing them together from a dilute bath is left out."], "members": [{"member": "SiH₃–SiH₃", "note": "Direct. Its zero leaves out the coming together of HF and H₃O⁺ from a dilute bath, whose free energy is +21 kJ/mol by ωB97M-V at 1 mol/L, from three waters round each.", "ωB97M-V": 134.5, "PBE0-D3(BJ)": 135.4, "r²SCAN-D4": 133.5, "LC-ωPBE-D3(BJ)": 147.2, "CCSD(T)": 145.3, "ωB97M-V in C-PCM": 155.9}, {"member": "SiH₂(SiH₃)–SiH₃", "note": "Direct. Its zero leaves out the coming together of HF and H₃O⁺ from a dilute bath, whose free energy is +21 kJ/mol by ωB97M-V at 1 mol/L, from three waters round each.", "ωB97M-V": 137.2, "PBE0-D3(BJ)": 140.4, "r²SCAN-D4": 138.8, "LC-ωPBE-D3(BJ)": 150.4, "CCSD(T)": 150.9, "ωB97M-V in C-PCM": 159.1}, {"member": "SiH(SiH₃)₂–SiH₃", "note": "Associative. Its zero leaves out the coming together of HF and H₃O⁺ from a dilute bath, whose free energy is +21 kJ/mol by ωB97M-V at 1 mol/L, from three waters round each.", "ωB97M-V": 145.8, "PBE0-D3(BJ)": 154.3, "r²SCAN-D4": 152.4, "LC-ωPBE-D3(BJ)": 162.4, "ωB97M-V in C-PCM": 174.1}, {"member": "Si(SiH₃)₃–SiH₃", "note": "Direct. Its zero leaves out the coming together of HF and H₃O⁺ from a dilute bath, whose free energy is +21 kJ/mol by ωB97M-V at 1 mol/L, from three waters round each.", "ωB97M-V": 170.5, "PBE0-D3(BJ)": 178.2, "r²SCAN-D4": 176.4, "LC-ωPBE-D3(BJ)": 186.5, "ωB97M-V in C-PCM": 193.1}], "agreement": {"margin": 4.0, "all methods": {"on_each_member's_sign": {"agree": 4, "disagree": 0}, "on_each_pair's_order": {"agree": 5, "disagree": 0, "too_close_to_tell": 1}}, "PBE0-D3(BJ) against ωB97M-V": {"on_each_member's_sign": {"agree": 4, "disagree": 0}, "on_each_pair's_order": {"agree": 5, "disagree": 0, "too_close_to_tell": 1}, "mean_difference": 5.08, "mean_absolute_difference_as_percent_of_the_mean_size": 3.5, "mean_absolute_difference_in_changes_between_members_as_percent_of_their_mean_size": 23.4}, "r²SCAN-D4 against ωB97M-V": {"on_each_member's_sign": {"agree": 4, "disagree": 0}, "on_each_pair's_order": {"agree": 5, "disagree": 0, "too_close_to_tell": 1}, "mean_difference": 3.28, "mean_absolute_difference_as_percent_of_the_mean_size": 2.6, "mean_absolute_difference_in_changes_between_members_as_percent_of_their_mean_size": 23.2}, "LC-ωPBE-D3(BJ) against ωB97M-V": {"on_each_member's_sign": {"agree": 4, "disagree": 0}, "on_each_pair's_order": {"agree": 5, "disagree": 0, "too_close_to_tell": 1}, "mean_difference": 14.6, "mean_absolute_difference_as_percent_of_the_mean_size": 9.9, "mean_absolute_difference_in_changes_between_members_as_percent_of_their_mean_size": 12.4}, "ωB97M-V in C-PCM against ωB97M-V": {"on_each_member's_sign": {"agree": 4, "disagree": 0}, "on_each_pair's_order": {"agree": 5, "disagree": 0, "too_close_to_tell": 1}, "mean_difference": 23.5, "mean_absolute_difference_as_percent_of_the_mean_size": 16.0, "mean_absolute_difference_in_changes_between_members_as_percent_of_their_mean_size": 18.4}, "CCSD(T) against ωB97M-V": {"on_each_member's_sign": {"agree": 2, "disagree": 0}, "on_each_pair's_order": {"agree": 0, "disagree": 0, "too_close_to_tell": 1}, "mean_difference": 12.3, "mean_absolute_difference_as_percent_of_the_mean_size": 9.0, "mean_absolute_difference_in_changes_between_members_as_percent_of_their_mean_size": null}}}, {"quantity": "the path's highest free energy above the separate reactants at 25 °C, in kJ/mol", "methods_and_checks": ["Each cluster is a free molecule, whose name gives the bond that breaks after a dash, or as atoms 1 and 2 of its SMILES, and one step's rate isn't a film's etch rate. The functionals' values are def2-TZVPD single points by PySCF 2.15.1, in SMD water unless another continuum is named, on B3LYP-D4's structures, which a learned potential proposed, and with B3LYP-D4's vibrations. Any CCSD(T) is Psi4 1.11's DLPNO, with MP2's correction to the basis limit and ωB97M-V's solvation. The separate reactants are the cluster alone, and the etchant with its waters, each at 1 mol/L but for water, which is pure. Every method's barrier is along the path whose top is the lowest found by ωB97M-V, though it may start from a minimum beside that path, and every method's highest free energy is on that same path, which needn't be the lowest by the other methods. These calculations missed their check against measurements. ωB97M-V's barriers are 13 kJ/mol (17%) off on average for molecules in water, and order 49 of 53 clearly different pairs rightly, but its differences are about as far off as the measured ones are large. Against films' etch rates it's 27 kJ/mol (30%) off for Si, Ge and their compounds, and 44 (54%) too low for metals' oxides. It orders only 24 of 35 clear pairs of films rightly, and wrongly makes nitride faster than silica in dilute HF, and Ge slower than Si in H₂O₂.", "The etchant's parts start together, and the cost of bringing them together from a dilute bath is left out."], "members": [{"member": "SiH₃–SiH₃", "ωB97M-V": 134.5, "PBE0-D3(BJ)": 135.4, "r²SCAN-D4": 133.5, "LC-ωPBE-D3(BJ)": 147.2, "CCSD(T)": 145.3, "ωB97M-V in C-PCM": 155.9}, {"member": "SiH₂(SiH₃)–SiH₃", "ωB97M-V": 137.2, "PBE0-D3(BJ)": 140.4, "r²SCAN-D4": 138.8, "LC-ωPBE-D3(BJ)": 150.4, "CCSD(T)": 150.9, "ωB97M-V in C-PCM": 159.1}, {"member": "SiH(SiH₃)₂–SiH₃", "ωB97M-V": 145.8, "PBE0-D3(BJ)": 154.3, "r²SCAN-D4": 152.4, "LC-ωPBE-D3(BJ)": 162.4, "ωB97M-V in C-PCM": 174.1}, {"member": "Si(SiH₃)₃–SiH₃", "ωB97M-V": 170.5, "PBE0-D3(BJ)": 178.2, "r²SCAN-D4": 176.4, "LC-ωPBE-D3(BJ)": 186.5, "ωB97M-V in C-PCM": 193.1}], "agreement": {"margin": 4.0, "all methods": {"on_each_member's_sign": {"agree": 4, "disagree": 0}, "on_each_pair's_order": {"agree": 5, "disagree": 0, "too_close_to_tell": 1}}, "PBE0-D3(BJ) against ωB97M-V": {"on_each_member's_sign": {"agree": 4, "disagree": 0}, "on_each_pair's_order": {"agree": 5, "disagree": 0, "too_close_to_tell": 1}, "mean_difference": 5.08, "mean_absolute_difference_as_percent_of_the_mean_size": 3.5, "mean_absolute_difference_in_changes_between_members_as_percent_of_their_mean_size": 23.4}, "r²SCAN-D4 against ωB97M-V": {"on_each_member's_sign": {"agree": 4, "disagree": 0}, "on_each_pair's_order": {"agree": 5, "disagree": 0, "too_close_to_tell": 1}, "mean_difference": 3.28, "mean_absolute_difference_as_percent_of_the_mean_size": 2.6, "mean_absolute_difference_in_changes_between_members_as_percent_of_their_mean_size": 23.2}, "LC-ωPBE-D3(BJ) against ωB97M-V": {"on_each_member's_sign": {"agree": 4, "disagree": 0}, "on_each_pair's_order": {"agree": 5, "disagree": 0, "too_close_to_tell": 1}, "mean_difference": 14.6, "mean_absolute_difference_as_percent_of_the_mean_size": 9.9, "mean_absolute_difference_in_changes_between_members_as_percent_of_their_mean_size": 12.4}, "ωB97M-V in C-PCM against ωB97M-V": {"on_each_member's_sign": {"agree": 4, "disagree": 0}, "on_each_pair's_order": {"agree": 5, "disagree": 0, "too_close_to_tell": 1}, "mean_difference": 23.5, "mean_absolute_difference_as_percent_of_the_mean_size": 16.0, "mean_absolute_difference_in_changes_between_members_as_percent_of_their_mean_size": 18.4}, "CCSD(T) against ωB97M-V": {"on_each_member's_sign": {"agree": 2, "disagree": 0}, "on_each_pair's_order": {"agree": 0, "disagree": 0, "too_close_to_tell": 1}, "mean_difference": 12.3, "mean_absolute_difference_as_percent_of_the_mean_size": 9.0, "mean_absolute_difference_in_changes_between_members_as_percent_of_their_mean_size": null}}}]}